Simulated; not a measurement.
{"formula": "CuTaTe3", "space_group": "Pnma", "property": "plasma frequency and Fermi velocity", "method": {"name": "r²SCAN+rVV10", "program": "The DFT code and BoltzTraP2 26.3.1", "known_error": "In our tests on 28 metals, its plasma frequencies missed the measured ones by 13% in the median and were mostly too high, most of all in the magnets Fe and FeSn, at 1.7 and 2.6 times the measured."}, "notes": ["BoltzTraP2 interpolated the bands from 9425 irreducible k-points. The sums over the Fermi surface are at 300 K, without spin–orbit coupling. The plasma frequency is Drude's, unscreened. All electrons are taken to have one mean free path λ, which isn't calculated. Correlations that make electrons heavier are left out.", "The remaining notes are on the crystal's structure and ground state.", "r²SCAN+rVV10 puts Cu's and Ag's filled d levels too high, so such a compound's gap is typically 0.6 to 1.1 eV too narrow, and can close."], "caution": "Some of these results are doubtful; see the notes after them.", "values": {"plasma_frequency_eV": 1.09, "rms_fermi_velocity_1e5_m_per_s": 3.08, "resistivity_times_mean_free_path_1e-16_ohm_m2": 143, "lowest_plasma_frequency_eV": 0.34, "highest_plasma_frequency_eV": 1.76, "resistivity_times_mean_free_path_along_best_axis_1e-16_ohm_m2": 61.2, "resistivity_times_mean_free_path_along_worst_axis_1e-16_ohm_m2": 824}, "structure": {"cell": {"a": 10.661, "b": 3.825, "c": 12.856}, "sites": [["Cu", "4c", 0.2157, 0.25, 0.2183], ["Ta", "4c", 0.3901, 0.25, 0.8667], ["Te", "4c", 0.291, 0.25, 0.4028], ["Te", "4c", 0.4281, 0.25, 0.6632], ["Te", "4c", 0.4135, 0.25, 0.0981]], "relaxed_in": "r²SCAN+rVV10", "starting_structure": "a guess, made by putting other elements into another crystal's structure, and relaxing or resizing it with learned potentials"}, "ground_state": {"method": "r²SCAN+rVV10", "program": "dft", "energy_above_hull_meV_per_atom": 14, "magnetic_order": "none"}, "notes_on_the_results": {"notes": ["The plasma frequency is 1.76 eV along b, 0.62 along a and 0.34 along c, with a root mean square of 1.09. On their own k-mesh, these sums have 0.13 states per eV and atom at the Fermi level.", "The resistivity times λ is 61.2 × 10⁻¹⁶ Ω m² along b, 295 along a and 824 along c, with a harmonic mean of 143.", "In this method it has few carriers, whose number rests on a slight overlap of the bands, so these figures are only rough."]}, "run_times": {"this_property": ["r²SCAN+rVV10 single point with band energies, 31 runs (20 atoms, 80 k-points): from 38 s (bands at 40 k-points) to 3.6 min (bands at 673 k-points) on 16 vCPUs, summing to 67 min.", "BoltzTraP2, band interpolation and Boltzmann transport, 5 runs (20 atoms, 10 bands): from 2 s (40 irreducible k-points) to 9 s (1,266 irreducible k-points) on 4 vCPUs (AMD EPYC), summing to 18 s.", "BoltzTraP2, band interpolation and Boltzmann transport, 2 runs (20 atoms, 10 bands): 43 s (3,465 irreducible k-points) and 4.8 min (9,425 irreducible k-points) on 32 vCPUs.", "Together these used 21 vCPU-hours."]}}